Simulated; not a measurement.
{"subject": "Diffusion of Si in place of Ta, with one Ta vacancy, along the (10-13) twin boundary of TaN (WC type)", "series": ["Vacancies, alone or with a guest, diffusing along the (10-13) twin boundary of TaN (WC type), in which the moving element changes", "Diffusion of Si in place of Ta, with one Ta vacancy, along grain boundaries of TaN (WC type), in which the boundary changes"], "method": "Plane-wave PAW r²SCAN, at a cutoff of 510 eV, with no spin–orbit coupling, zero-point energy, tunnelling or entropy. The periodic cell has 168 sites and one defect, 8.8 Å from its images. Its size is fixed, as are the atoms at its second boundary, 12.9 Å away. The perfect crystal's cell has 128 sites, and meshes that are about as dense. The perfect crystal's lowest form was also relaxed in r²SCAN in a cell of 432 sites. That changes its lowest energy by -0.19 eV in r²SCAN, and the segregation energies count from there. PBEsol and RPBE take r²SCAN's change. The perfect crystal's barriers are still the smaller cell's. A learned potential proposed the defect's forms and the hops between them, some of several atoms at once, within about 4.5 Å of the boundary. An optimiser of ours then relaxed on r²SCAN's forces the forms that might be lowest, and the forms and saddles of the lowest routes, aiming at 0.03 eV/Å, on 6 k-points and with a Gaussian smearing of 0.25 eV. Those runs had no spin. It passed by those of the host's hops that the potential, corrected by the case's DFT results, put about 0.3 eV or more under their route's top. Hops in which atoms pass from site to site in a ring round the cell were left out. Each relaxed hop was traced from end to end, in steps that move no atom by more than about 1 Å, so a short one may have no points but its ends and its top. No frequencies were calculated. Each energy is a single point on 30 k-points, with a search for lower electronic states, extrapolated from a smearing of 0.15 eV. There the program solves a few k-points and interpolates to the rest, and the search's trials take a coarser mesh. The other methods are such single points on r²SCAN's deciding structures, on 30 k-points, scaled to their own volume of TaN: PBEsol (480 eV, lengths × 0.9954) and RPBE (480 eV, lengths × 1.0098). Lengths, charges and moments are r²SCAN's. A route is a chain of hops that carries Si on without end, at least partly along the named direction, and its migration barrier is its highest point over that defect's lowest form. A guest and its vacancy or extra atom travel together, within about half the cell's width, so routes on which they part are left out. Of the host's atoms only Ta was sent from site to site, so forms and routes with antisites weren't sought, though any that turned up count. They could raise or lower the barrier. Each migration barrier counts from the lowest state in its own cell, so where the boundary binds the mover it can have a higher one than the crystal and still carry more.", "known_errors": "In random cases without a gap, a second search, twice as hard and on another potential, changed the easiest direction's value by 0.03 eV on average (2% of the mean value), and by over 0.1 eV in 4 of 32, and the other direction's by 0.02 eV on average (1% of the mean value), and by over 0.1 eV in 3 of 32. In tests, mostly of metals' grain boundaries, a new search in a cell of about twice the area changed the easiest direction's value by 0.15 eV on average (8% of the mean value), and by over 0.1 eV in 7 of 12, and the other direction's by 0.13 eV on average (6% of the mean value), and by over 0.1 eV in 3 of 11. One ordered boundary or interface at 0 K isn't a real one, which is more disordered and has many routes. ", "lab_check": "Too few measurements could be compared to pass or fail our migration barriers in conducting compounds. The mean error of r²SCAN was 1.56 eV for 3 loosely measured activation energies of guests in films of TiN (205% of their size, with all of ours too high). Such measurements disagree widely, and a film may have open gaps between its grains.", "clean_boundary": {"method": "r²SCAN", "crystal": "WC type", "disorientation_deg": 71.8, "energy_J_m2": 2.235, "excess_volume_A": 0.31, "roomiest_hole_radius_A": 2.03, "roomiest_hole_radius_in_the_bulk_A": 1.84, "repeat_in_coincidence_cells": 1, "found_by": "A search of 2,001 trials on interatomic potentials, ranked by the learned PET-MAD, varied the grains' slide, the boundary's number of atoms and its repeat, at the crystal's composition. r²SCAN relaxed the lowest candidates, and this is the lowest of those that ended soundly, or the simplest that ties with it."}, "doubts": ["Some of these results are doubtful; see the notes after them."], "in_the_perfect_crystal": [{"defect": "Si in place of Ta, with one Ta vacancy", "searched": {"PET-MAD": {"starts": 41, "forms": 28, "paths": 264}, "r²SCAN": {"forms": 3, "paths": 2, "further_tops_looked_at": 1}}, "forms": [{"form": "A", "Si": {"neighbours_A": {"N": [1.77, 1.77, 1.77]}, "next_atom_beyond_those_A": 3.07, "Voronoi_volume_A3": 11.8, "from_the_nearest_Ta_site_A": 1.02, "Bader_charge_e": 2.43, "moment_muB": -0.01}, "emptiest_Ta_site_before_it_was_emptied": {"neighbours_A": {"N": [2.23, 2.23, 2.23, 2.23, 2.23, 2.23]}, "next_atom_beyond_those_A": 2.88, "Voronoi_volume_A3": 10.8}, "nearest_atom_to_that_site_now_A": 1.87, "Si_to_that_A": 1.87, "over_the_lowest_form_eV": {"r²SCAN": 0.0}}, {"form": "B", "Si": {"neighbours_A": {"N": [1.73, 1.73]}, "next_atom_beyond_those_A": 2.47, "Voronoi_volume_A3": 12.4, "from_the_nearest_Ta_site_A": 1.47, "Bader_charge_e": 1.84, "moment_muB": -0.0}, "emptiest_Ta_site_before_it_was_emptied": {"neighbours_A": {"N": [2.23, 2.23, 2.23, 2.23, 2.23, 2.23]}, "next_atom_beyond_those_A": 2.88, "Voronoi_volume_A3": 10.8}, "nearest_atom_to_that_site_now_A": 1.47, "Si_to_that_A": 1.47, "over_the_lowest_form_eV": {"r²SCAN": 0.49}}], "main_hops": [{"hop": 1, "between_forms": ["B", "B"], "atoms_that_move_A": [["Ta", 3.04], ["Si", 1.56]], "Si_at_the_top": {"neighbours_A": {"N": [1.96, 1.97]}, "next_atom_beyond_those_A": 2.33, "Voronoi_volume_A3": 11.2, "Bader_charge_e": 1.13, "moment_muB": 0.0}, "top_over_its_two_ends_eV": {"r²SCAN": [3.29, 3.29]}, "top_over_the_lowest_form_eV": {"r²SCAN": 3.78}}], "lowest_route_in_any_direction": {"hops_in_a_repeat": 3, "repeat_A": 2.94, "highest_hop": 1, "migration_barrier_eV": {"r²SCAN": 3.78, "PBEsol": 3.64, "RPBE": 3.33}}}], "at_the_boundary": [{"defect": "Si in place of Ta, with one Ta vacancy", "searched": {"PET-MAD": {"starts": 172, "forms": 246, "paths": 893}, "r²SCAN": {"forms": 33, "paths": 21, "further_tops_looked_at": 20}}, "forms": [{"form": "A", "Si": {"height_A": 1.25, "neighbours_A": {"N": [1.9, 2.09]}, "next_atom_beyond_those_A": 2.6, "Voronoi_volume_A3": 13.4, "from_the_nearest_Ta_site_A": 0.47, "Bader_charge_e": 0.58}, "emptiest_Ta_site_before_it_was_emptied": {"height_A": 1.38, "neighbours_A": {"N": [2.19, 2.19, 2.19, 2.33]}, "next_atom_beyond_those_A": 2.8, "Voronoi_volume_A3": 13.1}, "nearest_atom_to_that_site_now_A": 2.24, "Si_to_that_A": 2.91, "over_the_lowest_form_eV": {"r²SCAN": 0.0}}, {"form": "B", "Si": {"height_A": 1.52, "neighbours_A": {"N": [1.94, 2.0, 2.29]}, "next_atom_beyond_those_A": 2.64, "Voronoi_volume_A3": 13.5, "from_the_nearest_Ta_site_A": 0.21, "Bader_charge_e": 0.83}, "emptiest_Ta_site_before_it_was_emptied": {"height_A": 0.79, "neighbours_A": {"N": [2.19, 2.19, 2.23, 2.23, 2.25]}, "next_atom_beyond_those_A": 2.81, "Voronoi_volume_A3": 11.8}, "nearest_atom_to_that_site_now_A": 2.17, "Si_to_that_A": 2.85, "over_the_lowest_form_eV": {"r²SCAN": 0.91}}, {"form": "C", "Si": {"height_A": 0.62, "neighbours_A": {"N": [1.7, 1.77, 1.77, 1.88]}, "next_atom_beyond_those_A": 2.76, "Voronoi_volume_A3": 9.7, "from_the_nearest_Ta_site_A": 1.65, "Bader_charge_e": 3.08}, "emptiest_Ta_site_before_it_was_emptied": {"height_A": 3.15, "neighbours_A": {"N": [2.12, 2.12, 2.18, 2.21, 2.21, 2.21]}, "next_atom_beyond_those_A": 2.85, "Voronoi_volume_A3": 10.3}, "nearest_atom_to_that_site_now_A": 2.13, "Si_to_that_A": 3.32, "over_the_lowest_form_eV": {"r²SCAN": 3.53}}, {"form": "D", "Si": {"height_A": 0.56, "neighbours_A": {"N": [1.68, 1.77, 1.8, 1.81]}, "next_atom_beyond_those_A": 2.72, "Voronoi_volume_A3": 9.4, "from_the_nearest_Ta_site_A": 1.71, "Bader_charge_e": 3.12, "moment_muB": -0.0}, "emptiest_Ta_site_before_it_was_emptied": {"height_A": 0.38, "neighbours_A": {"N": [2.16, 2.16, 2.23, 2.23, 2.32, 2.46]}, "next_atom_beyond_those_A": 2.91, "Voronoi_volume_A3": 11.9}, "nearest_atom_to_that_site_now_A": 2.28, "Si_to_that_A": 2.85, "over_the_lowest_form_eV": {"r²SCAN": 3.55}}, {"form": "E", "Si": {"height_A": 0.64, "neighbours_A": {"N": [1.71, 1.77, 1.85, 1.87]}, "next_atom_beyond_those_A": 2.44, "Voronoi_volume_A3": 9.1, "from_the_nearest_Ta_site_A": 1.73, "Bader_charge_e": 3.02, "moment_muB": 0.01}, "emptiest_Ta_site_before_it_was_emptied": {"height_A": 2.06, "neighbours_A": {"N": [2.18, 2.26, 2.26, 2.27, 2.27, 2.34]}, "next_atom_beyond_those_A": 2.94, "Voronoi_volume_A3": 11.3}, "nearest_atom_to_that_site_now_A": 2.1, "Si_to_that_A": 2.42, "over_the_lowest_form_eV": {"r²SCAN": 3.6}}], "main_hops": [{"hop": 1, "between_forms": ["A", "A"], "atoms_that_move_A": [["Si", 2.8]], "Si_at_the_top": {"height_A": 1.02, "neighbours_A": {"N": [1.7]}, "next_atom_beyond_those_A": 2.42, "Voronoi_volume_A3": 16.7, "Bader_charge_e": 0.49}, "top_over_its_two_ends_eV": {"r²SCAN": [0.96, 0.96]}, "top_over_the_lowest_form_eV": {"r²SCAN": 0.96}}, {"hop": 2, "between_forms": ["B", "A"], "atoms_that_move_A": [["Ta", 2.57]], "Ta_at_the_top": {"height_A": 0.67, "neighbours_A": {"N": [2.16, 2.26, 2.4], "Si": [2.55], "Ta": [2.74]}, "next_atom_beyond_those_A": 2.87, "Voronoi_volume_A3": 15.2, "Bader_charge_e": 1.28}, "top_over_its_two_ends_eV": {"r²SCAN": [1.61, 2.53]}, "top_over_the_lowest_form_eV": {"r²SCAN": 2.53}}, {"hop": 3, "between_forms": ["E", "D"], "atoms_that_move_A": [["Si", 1.36]], "Si_at_the_top": {"height_A": 0.73, "neighbours_A": {"N": [1.66, 1.76, 1.79]}, "next_atom_beyond_those_A": 2.66, "Voronoi_volume_A3": 10.9, "Bader_charge_e": 2.65}, "top_over_its_two_ends_eV": {"r²SCAN": [0.86, 0.91]}, "top_over_the_lowest_form_eV": {"r²SCAN": 4.45}}, {"hop": 4, "between_forms": ["C", "D"], "atoms_that_move_A": [["Ta", 2.72]], "Ta_at_the_top": {"height_A": 2.28, "neighbours_A": {"N": [1.92, 1.96, 2.03]}, "next_atom_beyond_those_A": 2.99, "Voronoi_volume_A3": 14.4}, "top_over_its_two_ends_eV": {"r²SCAN": [2.36, 2.35]}, "top_over_the_lowest_form_eV": {"r²SCAN": 5.9}}], "lowest_route_along_[1-210]": {"hops_in_a_repeat": 5, "repeat_A": {"[1-210]": 2.94, "[30-3-2]": 0.0}, "highest_hop": 2, "migration_barrier_eV": {"r²SCAN": 2.53, "PBEsol": 2.51, "RPBE": 2.35}}, "lowest_route_along_[30-3-2]": {"hops_in_a_repeat": 23, "repeat_A": {"[1-210]": 1.47, "[30-3-2]": 8.16}, "highest_hop": 4, "migration_barrier_eV": {"r²SCAN": 5.9, "PBEsol": 6.3, "RPBE": 5.33}}}], "result": {"in the perfect crystal": {"migration_barrier_eV": {"r²SCAN": 3.78, "PBEsol": 3.64, "RPBE": 3.33}}, "along [1-210]": {"migration_barrier_eV": {"r²SCAN": 2.53, "PBEsol": 2.51, "RPBE": 2.35}}, "along [30-3-2]": {"migration_barrier_eV": {"r²SCAN": 5.9, "PBEsol": 6.3, "RPBE": 5.33}}, "segregation_energy_eV_negative_if_bound": {"r²SCAN": -3.36, "PBEsol": -3.41, "RPBE": -2.99}, "easiest_top_over_the_lowest_state_in_the_perfect_crystal_eV": {"r²SCAN": -0.84, "PBEsol": -0.9, "RPBE": -0.63}, "easiest_direction_less_the_perfect_crystal_eV": {"r²SCAN": -1.25, "PBEsol": -1.13, "RPBE": -0.98}, "agreement": "The methods agree on the sign. In r²SCAN, PBEsol and RPBE the migration barrier is lower along the boundary. They span 0.27 eV, or 22% of the largest.", "with_the_segregation_energy_counted": {"about": "That difference plus the segregation energy is the change in the activation energy of the flux that this defect carries, while it's dilute and in equilibrium with the perfect crystal. A strongly bound one soon fills its sites, and then gains less. Another defect may carry more.", "easiest_direction_less_the_perfect_crystal_eV": {"r²SCAN": -4.62, "PBEsol": -4.54, "RPBE": -3.96}, "agreement": "The methods agree on the sign. In r²SCAN, PBEsol and RPBE that flux has a lower activation energy along the boundary. They span 0.66 eV, or 14% of the largest."}, "log10_rates": {"about": "The common logarithm of (kT/h) exp(−E/kT), per second, with that migration barrier as E. The prefactor is assumed, and entropies and correlation are left out, so it may be off by a few powers of ten. It's for a defect that is already there.", "at_100_C": {"easiest direction": {"r²SCAN": -21.3, "PBEsol": -21.0, "RPBE": -18.8, "spread": 2.5}, "perfect crystal": {"r²SCAN": -38.2, "PBEsol": -36.3, "RPBE": -32.1, "spread": 6.1}}, "at_400_C": {"easiest direction": {"r²SCAN": -5.8, "PBEsol": -5.6, "RPBE": -4.4, "spread": 1.4}, "perfect crystal": {"r²SCAN": -15.2, "PBEsol": -14.1, "RPBE": -11.8, "spread": 3.4}}}}, "structures": {"of": "Si in place of Ta, with one Ta vacancy, at the boundary, relaxed in r²SCAN", "cell_A": [[8.8095, 0.0, 0.0], [4.4048, 8.1564, 0.0], [0.0, 0.0, 25.8079]], "boundary_at_z_A": 12.9, "symbols": "N N N N N N N N N N N N Ta Ta Ta Ta Ta Ta Ta Ta Ta Ta Ta Ta N N N N N N N N N N N N N N N N N N N N N N N N N N N N N N N N N N N N N N N N N N N N N N N N N N N N N N N N N N N N N N N N N N N N N N N N Ta Ta Ta Ta Ta Ta Ta Ta Ta Ta Ta Ta Ta Ta Ta Ta Ta Ta Ta Ta Ta Ta Ta Ta Ta Ta Ta Ta Ta Ta Ta Ta Ta Ta Ta Ta Ta Ta Ta Ta Ta Ta Ta Ta Ta Ta Ta Ta Ta Ta Ta Ta Ta Ta Ta Ta Ta Ta Ta Ta Ta Ta Ta Ta Ta Ta Ta Ta Ta Ta Si", "lowest_form_A": [[1.47, 7.65, 0.39], [1.47, 2.01, 1.63], [2.94, 4.47, 24.13], [1.47, 2.12, 24.96], [4.4, 7.65, 0.39], [4.4, 2.01, 1.63], [5.87, 4.47, 24.13], [4.4, 2.12, 24.96], [7.34, 7.65, 0.39], [7.34, 2.01, 1.63], [8.81, 4.47, 24.13], [7.34, 2.12, 24.96], [2.94, 3.13, 0.38], [1.47, 5.54, 1.38], [2.94, 0.81, 24.15], [2.94, 6.53, 25.02], [5.87, 3.13, 0.38], [4.4, 5.54, 1.38], [5.87, 0.81, 24.15], [5.87, 6.53, 25.02], [8.81, 3.13, 0.38], [7.34, 5.54, 1.38], [8.81, 0.81, 24.15], [8.81, 6.53, 25.02], [2.94, 4.28, 2.42], [1.47, 6.74, 3.23], [1.47, 0.94, 4.18], [2.94, 3.32, 5.11], [1.47, 5.73, 5.97], [2.94, 8.1, 6.89], [2.94, 2.33, 7.8], [1.47, 4.72, 8.67], [2.93, 7.12, 9.6], [2.95, 1.34, 10.54], [1.49, 3.75, 11.3], [2.94, 6.12, 12.08], [2.92, 0.32, 13.19], [2.94, 6.24, 14.54], [1.48, 3.95, 15.29], [2.94, 1.38, 16.13], [2.94, 7.24, 17.07], [1.48, 4.85, 17.96], [2.94, 2.44, 18.82], [1.47, 0.09, 19.74], [1.47, 5.86, 20.64], [2.94, 3.47, 21.51], [1.47, 1.09, 22.45], [1.47, 6.85, 23.37], [5.87, 4.28, 2.42], [4.4, 6.74, 3.23], [4.4, 0.94, 4.18], [5.87, 3.32, 5.11], [4.4, 5.73, 5.97], [5.87, 8.1, 6.89], [5.87, 2.32, 7.8], [4.41, 4.72, 8.68], [5.86, 7.11, 9.59], [5.86, 1.35, 10.52], [4.39, 3.74, 11.37], [5.86, 6.1, 12.07], [5.86, 0.58, 13.28], [5.85, 6.16, 14.52], [4.31, 3.93, 15.23], [5.86, 1.37, 16.14], [5.87, 7.23, 17.05], [4.41, 4.82, 17.92], [5.87, 2.45, 18.79], [4.4, 0.08, 19.75], [4.41, 5.85, 20.63], [5.87, 3.47, 21.5], [4.4, 1.09, 22.45], [4.41, 6.85, 23.36], [8.81, 4.28, 2.42], [7.34, 6.74, 3.23], [7.34, 0.94, 4.18], [8.81, 3.32, 5.11], [7.34, 5.73, 5.97], [8.81, 8.1, 6.89], [8.81, 2.33, 7.8], [7.34, 4.72, 8.67], [8.82, 7.11, 9.59], [8.8, 1.35, 10.55], [7.32, 3.73, 11.32], [8.78, 6.06, 12.09], [8.8, 0.56, 13.3], [8.82, 6.22, 14.54], [7.44, 3.96, 15.27], [8.81, 1.43, 16.09], [8.8, 7.22, 17.08], [7.33, 4.84, 17.93], [8.81, 2.45, 18.83], [7.34, 0.09, 19.74], [7.34, 5.85, 20.63], [8.81, 3.47, 21.52], [7.34, 1.09, 22.45], [7.34, 6.85, 23.36], [2.94, 8.04, 2.07], [2.94, 2.23, 3.16], [1.47, 4.62, 4.05], [2.94, 7.03, 4.89], [2.94, 1.23, 5.85], [1.47, 3.62, 6.75], [2.94, 6.02, 7.64], [2.94, 0.24, 8.56], [1.47, 2.62, 9.47], [2.94, 4.98, 10.34], [1.46, 7.42, 11.28], [1.53, 1.67, 12.23], [1.44, 5.09, 13.29], [1.5, 0.14, 14.93], [1.47, 5.98, 16.05], [2.94, 3.52, 16.85], [1.47, 1.14, 17.74], [1.47, 6.94, 18.71], [2.94, 4.54, 19.58], [1.47, 2.17, 20.48], [1.47, 7.95, 21.41], [2.94, 5.57, 22.29], [1.47, 3.23, 23.19], [5.87, 8.04, 2.07], [5.87, 2.23, 3.16], [4.4, 4.62, 4.05], [5.87, 7.03, 4.89], [5.87, 1.23, 5.85], [4.4, 3.62, 6.75], [5.87, 6.02, 7.64], [5.87, 0.24, 8.56], [4.4, 2.62, 9.48], [5.87, 4.97, 10.33], [4.4, 7.44, 11.28], [4.35, 1.7, 12.26], [4.36, 5.17, 13.26], [4.41, 0.19, 14.9], [4.4, 5.94, 16.03], [5.88, 3.49, 16.74], [4.41, 1.13, 17.73], [4.41, 6.94, 18.7], [5.87, 4.54, 19.55], [4.41, 2.17, 20.47], [4.41, 7.95, 21.41], [5.87, 5.56, 22.28], [4.41, 3.23, 23.18], [8.81, 8.04, 2.07], [8.81, 2.23, 3.16], [7.34, 4.62, 4.05], [8.81, 7.03, 4.89], [8.81, 1.24, 5.85], [7.34, 3.62, 6.75], [8.81, 6.02, 7.64], [8.81, 0.24, 8.56], [7.34, 2.62, 9.46], [8.81, 4.97, 10.33], [7.34, 7.39, 11.3], [7.33, 1.72, 12.2], [7.38, 4.94, 13.24], [8.83, 2.67, 14.31], [7.29, 0.18, 14.95], [7.35, 5.95, 16.02], [8.82, 3.57, 16.91], [7.33, 1.15, 17.75], [7.34, 6.94, 18.7], [8.81, 4.55, 19.59], [7.34, 2.17, 20.48], [7.34, 7.95, 21.41], [8.81, 5.57, 22.29], [7.34, 3.23, 23.18], [3.0, 3.06, 14.15]], "top_of_the_easiest_route_A": [[1.47, 7.65, 0.39], [1.47, 2.01, 1.63], [2.94, 4.47, 24.13], [1.47, 2.12, 24.96], [4.4, 7.65, 0.39], [4.4, 2.01, 1.63], [5.87, 4.47, 24.13], [4.4, 2.12, 24.96], [7.34, 7.65, 0.39], [7.34, 2.01, 1.63], [8.81, 4.47, 24.13], [7.34, 2.12, 24.96], [2.94, 3.13, 0.38], [1.47, 5.54, 1.38], [2.94, 0.81, 24.15], [2.94, 6.53, 25.02], [5.87, 3.13, 0.38], [4.4, 5.54, 1.38], [5.87, 0.81, 24.15], [5.87, 6.53, 25.02], [8.81, 3.13, 0.38], [7.34, 5.54, 1.38], [8.81, 0.81, 24.15], [8.81, 6.53, 25.02], [2.93, 4.28, 2.42], [1.46, 6.74, 3.23], [1.46, 0.93, 4.18], [2.92, 3.31, 5.11], [1.45, 5.71, 5.98], [2.92, 8.08, 6.88], [2.91, 2.31, 7.82], [1.45, 4.68, 8.72], [2.91, 7.1, 9.57], [3.0, 1.28, 10.46], [1.4, 3.78, 11.51], [2.96, 6.17, 12.05], [3.05, 0.27, 13.22], [2.97, 6.21, 14.51], [1.48, 3.9, 15.24], [3.01, 1.47, 16.04], [2.97, 7.25, 17.04], [1.47, 4.84, 17.93], [2.95, 2.46, 18.82], [1.48, 0.1, 19.73], [1.48, 5.87, 20.62], [2.94, 3.48, 21.51], [1.48, 1.09, 22.44], [1.47, 6.85, 23.36], [5.87, 4.28, 2.42], [4.4, 6.74, 3.23], [4.39, 0.93, 4.18], [5.86, 3.32, 5.1], [4.39, 5.72, 5.97], [5.86, 8.09, 6.88], [5.85, 2.32, 7.78], [4.38, 4.71, 8.68], [5.84, 7.1, 9.59], [5.84, 1.36, 10.5], [4.35, 3.75, 11.33], [5.87, 6.08, 12.09], [5.89, 0.58, 13.26], [5.9, 6.15, 14.52], [4.39, 3.87, 15.26], [5.92, 1.44, 16.1], [5.9, 7.24, 17.03], [4.42, 4.86, 17.95], [5.89, 2.46, 18.83], [4.42, 0.1, 19.73], [4.42, 5.87, 20.63], [5.88, 3.48, 21.51], [4.41, 1.09, 22.45], [4.41, 6.85, 23.36], [8.81, 4.28, 2.42], [7.34, 6.74, 3.23], [7.33, 0.93, 4.18], [8.8, 3.31, 5.11], [7.33, 5.72, 5.97], [8.79, 8.09, 6.88], [8.8, 2.31, 7.81], [7.32, 4.71, 8.67], [8.8, 7.1, 9.58], [8.71, 1.28, 10.42], [7.33, 3.72, 11.29], [8.79, 6.14, 12.06], [8.86, 0.59, 13.22], [8.84, 6.18, 14.53], [7.29, 3.96, 15.3], [8.87, 1.39, 16.08], [8.84, 7.25, 17.05], [7.36, 4.85, 17.94], [8.83, 2.45, 18.79], [7.36, 0.09, 19.73], [7.36, 5.87, 20.62], [8.82, 3.48, 21.5], [7.35, 1.09, 22.45], [7.35, 6.85, 23.36], [2.93, 8.03, 2.07], [2.93, 2.23, 3.16], [1.46, 4.61, 4.05], [2.92, 7.02, 4.89], [2.92, 1.22, 5.85], [1.45, 3.6, 6.78], [2.91, 6.0, 7.64], [2.93, 0.22, 8.56], [1.45, 2.54, 9.59], [2.9, 4.96, 10.36], [1.46, 7.47, 11.24], [1.47, 5.33, 13.25], [1.52, 0.13, 14.86], [1.5, 5.94, 16.03], [2.94, 3.57, 16.9], [1.49, 1.16, 17.71], [1.49, 6.95, 18.69], [2.95, 4.56, 19.58], [1.48, 2.17, 20.47], [1.48, 7.96, 21.41], [2.94, 5.57, 22.29], [1.47, 3.23, 23.18], [5.87, 8.03, 2.07], [5.87, 2.23, 3.16], [4.39, 4.62, 4.05], [5.86, 7.02, 4.89], [5.86, 1.23, 5.84], [4.39, 3.61, 6.75], [5.85, 6.0, 7.63], [5.85, 0.23, 8.54], [4.38, 2.61, 9.46], [5.85, 4.98, 10.32], [4.37, 7.43, 11.28], [4.27, 1.67, 12.23], [4.49, 4.94, 13.21], [5.99, 2.65, 14.28], [4.46, 0.13, 14.92], [4.43, 5.95, 16.02], [5.89, 3.56, 16.9], [4.43, 1.16, 17.74], [4.43, 6.95, 18.69], [5.89, 4.56, 19.59], [4.42, 2.18, 20.48], [4.42, 7.96, 21.41], [5.88, 5.57, 22.29], [4.41, 3.24, 23.19], [8.81, 8.03, 2.07], [8.8, 2.23, 3.16], [7.33, 4.62, 4.05], [8.8, 7.02, 4.9], [8.8, 1.22, 5.84], [7.33, 3.61, 6.75], [8.8, 6.0, 7.64], [8.78, 0.23, 8.54], [7.32, 2.61, 9.44], [8.79, 4.96, 10.36], [7.36, 7.43, 11.31], [7.39, 1.66, 12.12], [7.35, 4.99, 13.27], [9.64, 2.68, 13.57], [7.43, 0.17, 14.93], [7.36, 5.95, 16.02], [8.81, 3.51, 16.78], [7.38, 1.15, 17.73], [7.36, 6.96, 18.69], [8.82, 4.55, 19.56], [7.36, 2.18, 20.48], [7.35, 7.96, 21.41], [8.82, 5.57, 22.29], [7.35, 3.24, 23.18], [3.2, 2.6, 14.5]]}, "notes_on_the_results": {"doubts": ["For Si in place of Ta, with one Ta vacancy, in the perfect crystal: the final single point at its highest point in any direction is magnetic, which lowers it by 0.07 eV in r²SCAN, and it wasn't relaxed in that state."]}, "run_times": ["search for forms and paths on the learned potential PET-MAD (167 atoms): 8,403 s on 16 vCPUs (AMD EPYC).", "r²SCAN relaxations of forms, paths and saddles in the DFT code, 20 runs (167 atoms): 27 to 269 s each on one H100.", "force constants on the learned potential PET-MAD, from which DFT's optimiser starts, 15 runs (167 atoms): 36 to 245 s each on 8 vCPUs (AMD EPYC, Intel Xeon).", "search for forms and paths on the learned potential PET-MAD, 12 runs (127 to 167 atoms): 3 to 2,599 s each on 8 vCPUs (AMD EPYC, Intel Xeon).", "r²SCAN single point, with a search for lower electronic states, in the DFT code, 15 runs (127 to 432 atoms): 63 to 419 s each on one H100.", "PBEsol stresses of the perfect crystal, for its lattice, in the DFT code (2 atoms): 7 s on 16 vCPUs (AMD EPYC).", "PBEsol single point, with a search for lower electronic states, in the DFT code, 5 runs (127 to 167 atoms): 26 to 36 s each on one H100.", "RPBE stresses of the perfect crystal, for its lattice, in the DFT code (2 atoms): 10 s on 16 vCPUs (AMD EPYC).", "RPBE single point, with a search for lower electronic states, in the DFT code, 5 runs (127 to 167 atoms): 32 to 73 s each on one H100.", "r²SCAN single point, with a search for lower electronic states, in the DFT code, 2 runs (128 to 168 atoms): 491 to 1,312 s each on 16 vCPUs (AMD EPYC, Intel Xeon).", "PBEsol single point, with a search for lower electronic states, in the DFT code, 2 runs (128 to 168 atoms): 308 to 972 s each on 16 vCPUs (AMD EPYC).", "RPBE single point, with a search for lower electronic states, in the DFT code, 2 runs (128 to 168 atoms): 261 to 596 s each on 16 vCPUs (AMD EPYC, AMD EPYC 9R45).", "r²SCAN relaxations of forms, paths and saddles in the DFT code, 5 runs (127 atoms): 738 to 4,443 s each on 8 vCPUs (AMD EPYC 9755).", "r²SCAN relaxation (127 atoms): 532 s on 8 vCPUs (Intel Xeon).", "r²SCAN relaxation (431 atoms): 48 s on one H100."]}